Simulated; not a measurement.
{"reaction": "Pt(CH3)2(cod) + SiH2Cl2 → Pt(SiH2Cl)(CH3)2(cod)Cl", "what": "Oxidative addition in the gas: the metal inserts into the Si–Cl bond of SiH2Cl2.", "abbreviations": {"cod": "1,5-cyclooctadiene, C8H12"}, "about": "One reaction of two uncharged molecules in the gas. The first is a precursor for atomic layer or chemical vapour deposition, a fragment of one or the product of its earlier exchanges, and the other a co-reactant, etchant, by-product or radical that it may meet. Such reactions run where doses overlap, and are only analogues of those on a surface. The reaction was listed by rule, so the same pair may react faster in another way, and its molecules may never have been made. Each is taken as a monomer, though some, such as BH3 and many of Al's, dimerise. Formulas show which atoms are joined, and no multiple bonds.", "method": {"program": "PySCF 2.15.1, in Gaussian basis sets with density fitting. Elements beyond Kr have scalar-relativistic core potentials, and lighter ones no relativity.", "search": "The learned potential OrbMol-v2 searched each molecule's shapes, conformers and spins. It sought the path from random guesses with the bonds half made, and by drawing the free molecules together, and followed each saddle down on both sides. Isomers of one complex are taken to interconvert freely.", "structures": "The lowest few forms of each molecule and the lowest path's saddles were relaxed in ωB97X-D3(BJ), in def2-TZVP with def2-SVP on C and H. So were that path's intermediates, and the reactants' complex and the deepest one where the potential binds them by over 34 kJ/mol, in one whole spin. That functional also gave the harmonic vibrations (by finite differences), the dipoles, the Mayer bond orders and the Hirshfeld charges, whose free atoms are spherical, spin-restricted Hartree–Fock ones.", "energies": "Single points on those structures in def2-TZVPD, with no counterpoise correction. ωB97M-V is the main method, and each molecule has the spin that is lowest in it. Open shells are unrestricted, and so is a singlet saddle, pair's complex or molecule with a partly filled d shell, where ωB97X-D3(BJ) finds that lower. Those states were tested for stability only in that functional, from which the others start. The d⁰ molecules of Cr, Ru and Os were tested too, unless a doubt says otherwise, but are taken as open shells only where all four functionals prefer that by 8 kJ/mol or more, since exact exchange favours it. Other singlet molecules are restricted and untested. r²SCAN has no exact exchange, and usually puts barriers too low. Spin–orbit coupling is left out, but for the levels of free O, OH and halogen atoms, which are from separate first-order PBE0 runs in our DFT code.", "thermal_terms": "Ideal gases at 1 bar, of rigid rotors with unscaled harmonic vibrations, each in one conformer. The entropy of modes under about 100 cm⁻¹ is damped by Grimme's formula. All the methods share these terms.", "rates": "Transition-state theory from the free reactants over each saddle, with Eckart's tunnelling. That is in series with their meeting, as hard spheres 5 Å across, and with the products' parting, by detailed balance with such a meeting (or for a single product, with its falling apart at kT/h). They're forward rates, in the limit of high pressure, with any complex in a steady state. An error of 10 kJ/mol changes one eightfold at 300 °C. The shared entropies' error can be tenfold too, and isn't in the spread."}, "known_errors": ["Against measurements on small molecules, ωB97M-V missed three of our five marks. Its reaction enthalpies are off by 7 kJ/mol on average (8%) in 27 cases with no transition metal, which passed, and by 20 (24%) in 14 with one, which missed. Its 16 rates of abstraction are off threefold on average, which passed. Its 12 other rates are off twentyfold, and their changes between like cases by 106%, which missed. The worst are its only two of transition metals: Ti(NMe2)4 with NH3 is ten million times too slow, for no known reason, and Fe(CO)4 with H2, which changes spin, 20,000 times too fast. Its 20 activation energies are off by 7 kJ/mol (42%), which missed. In that order CCSD(T), which lacks that Ti case, is off by 6%, 16%, elevenfold, eightfold and 21%. Four more cases have no calculated rate. Nearly all the rates are of silanes and germanes, and none is of Mo, W, Ru, Rh or Ir, nor of an exchange between centres, a silylation, an addition to an oxo or a transfer of O.", "In 47 random cases with a rate, most of them small, a separate search from other random starts gave one over ten times higher in 1 (2%), by 300,000 times, and over ten times lower in 2.", "DFT refines only the potential's lowest saddle for a stage, unless that fails. "], "molecules": {"Pt(CH3)2(cod)": {"spin": "singlet", "charges_e": ["Pt +0.36"], "dipole_D": 3.82, "symmetry_number": 2}, "SiH2Cl2": {"spin": "singlet", "reacting_bonds": ["Si–Cl 2.04 Å, order 1.18"], "charges_e": ["Si +0.35"], "dipole_D": 1.23, "symmetry_number": 2}, "Pt(SiH2Cl)(CH3)2(cod)Cl": {"spin": "singlet", "reacting_bonds": ["Pt–Si 2.27 Å, order 0.88", "Pt–Cl 2.42 Å, order 0.72"], "charges_e": ["Pt +0.40"], "dipole_D": 6.17, "symmetry_number": 1}}, "the_parted_bond_in_the_product": "Si–Cl 3.08 Å, order 0.07", "reaction_enthalpy_at_298_K_kJ_mol": {"ωB97M-V": 17.7, "PW6B95-D3(BJ)": 17.7, "PBE0-D3(BJ)": 26.6, "r²SCAN-D4": 29.0, "range": "11.3 kJ/mol, 50% of their mean size", "signs": "agree"}, "of_which_zero_point_kJ_mol": 10.4, "reaction_entropy_at_298_K_J_mol_K": -180.1, "ωB97M-V_reaction_free_energy_at_1_bar_kJ_mol": {"100 °C": 85.5, "200 °C": 104.3, "300 °C": 123.0, "400 °C": 141.7}, "paths": [{"whole_spin": "singlet", "tries": 208, "path": "The lowest found. A lower one may exist.", "stages": [{"saddle_between": "an intermediate with both the old and the new bonds and the product, by descents in DFT", "imaginary_mode_cm-1": "72i", "enthalpy_over_the_free_reactants_at_298_K_kJ_mol": {"ωB97M-V": 88.3, "PW6B95-D3(BJ)": 81.0, "PBE0-D3(BJ)": 87.9, "r²SCAN-D4": 91.3, "range": "10.3 kJ/mol, 12% of their mean size", "signs": "agree"}, "of_which_zero_point_kJ_mol": 4.7, "entropy_at_298_K_J_mol_K": -173.6, "parting": ["Si–Cl 2.22 Å, order 0.82"], "forming": ["Pt–Si 2.43 Å, order 0.66", "Pt–Cl 2.50 Å, order 0.34"], "charge_on_the_first_reactants_atoms_e": 0.24, "structure_Å": "Pt 0.00 0.00 0.00; C 1.37 1.52 -0.30; H 2.17 1.13 -0.95; H 1.84 1.87 0.62; H 0.92 2.38 -0.81; C -1.26 1.22 -1.05; H -0.86 1.54 -2.02; H -2.21 0.70 -1.21; H -1.46 2.13 -0.45; C -1.41 -0.16 2.40; H -2.40 -0.20 1.93; C -0.74 1.01 2.37; H -1.24 1.87 1.92; C 0.62 1.29 2.97; H 0.51 1.51 4.04; H 1.00 2.21 2.51; C 1.68 0.17 2.81; H 1.61 -0.53 3.66; H 2.67 0.64 2.91; C 1.69 -0.65 1.53; H 2.56 -0.51 0.88; C 0.93 -1.77 1.30; H 1.27 -2.43 0.49; C -0.13 -2.37 2.19; H 0.36 -3.14 2.82; H -0.83 -2.92 1.55; C -0.92 -1.41 3.09; H -0.32 -1.13 3.97; H -1.79 -1.95 3.49; Cl -1.30 -1.92 -0.94; Si 0.50 -1.23 -2.03; H 1.90 -1.43 -1.58; H 0.25 -0.17 -3.02; Cl 0.47 -2.93 -3.31"}]}], "rates": {"°C": [100, 200, 300, 400], "log10_rate_constant_cm3_per_molecule_and_s": {"ωB97M-V": [-28.0, -25.3, -23.5, -22.3], "PW6B95-D3(BJ)": [-26.9, -24.5, -22.8, -21.7], "PBE0-D3(BJ)": [-27.9, -25.2, -23.5, -22.2], "r²SCAN-D4": [-28.4, -25.6, -23.8, -22.5], "range": [1.5, 1.1, 1.0, 0.8]}, "ωB97M-V_log10_chance_per_collision": [-18.4, -15.7, -14.0, -12.8], "ωB97M-V_limited_at_300_°C_by": "a saddle", "ωB97M-V_tunnelling_factor_at_the_highest_saddle": [1.0, 1.0, 1.0, 1.0]}, "doubts": ["A single product has to lose its energy in collisions, so at a reactor's low pressure the rate can be far lower, or the product may fall apart in another way.", "Some of these results are doubtful; see the notes after them."], "notes_on_the_results": {"doubts": ["In DFT the singlet path stops at an intermediate, and the rest of the way wasn't followed, so a higher saddle may have been missed."]}, "run_times": ["search over shapes, conformers and spins, with the learned potential OrbMol-v2, 2 runs (29 to 34 atoms): 180 to 297 s each on 16 vCPUs (AMD EPYC).", "ωB97X-D3(BJ) relaxations and vibrations, and single points in four functionals, in PySCF (29 atoms): 2,460 s on 8 vCPUs (AMD EPYC).", "search over shapes, conformers and spins, with the learned potential OrbMol-v2 (5 atoms): 13 s on 4 vCPUs (Intel Xeon).", "ωB97X-D3(BJ) relaxations and vibrations, and single points in four functionals, in PySCF (5 atoms): 66 s on 4 vCPUs (AMD EPYC).", "ωB97X-D3(BJ) relaxations and vibrations, and single points in four functionals, in PySCF, 2 runs (34 atoms): 7,196 to 7,452 s each on 16 vCPUs (AMD EPYC).", "search for a reaction's path, with the learned potential OrbMol-v2, 2 runs (34 atoms): 2,221 to 3,900 s each on 16 vCPUs (AMD EPYC, Intel Xeon).", "ωB97X-D3(BJ) saddle search and vibrations, and single points in four functionals, in PySCF (34 atoms): 24,394 s on 16 vCPUs (Intel Xeon)."]}